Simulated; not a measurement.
{"material": "P4/nmm SrTiN₂(001) on C2/m In₂Si₂O₇(110)", "family": "junctions of semiconductors and insulators", "design": {"substrate": "In2Si2O7", "film": "SrTiN2", "fit": 1}, "method": "One abrupt interface between two stoichiometric slabs in vacuum, at 0 K, with the film strained to the substrate. Indices are on the axes of each space group's standard setting. Each crystal was relaxed beforehand in r²SCAN+rVV10 in VASP. The learned potential PET-MAD ranked its faces and endings, and with D3 chose the arrangement, and but for magnetic metals and some other magnets set the film's thinning and inner displacements and each slab's far face, which DFT holds as they are. r²SCAN+rVV10 in our DFT code (PAW, 480 eV, dipole correction) relaxed up to 6 Å on each side of the interface, and the same atoms of each slab alone, for up to three pairs of endings. The values are those of the pair with the highest work of separation less the cost of its two cuts, which is the potential's less what the bare slabs gain in DFT. Band edges are those of the unstrained bulk crystals in HSE06, plus any spin–orbit shift from r²SCAN in VASP, lined up by the atoms' potentials in each slab's middle, and followed to the interface along any field there.", "check_against_measurements": {"summary": "The valence offsets were compared with published measurements on 103 pairs, whatever face was measured, and the conduction offsets on 40, many of them derived from measured gaps. They were 0.91 and 0.93 eV off (root mean square). Half of the valence offsets were within 0.38 eV, but 19 missed by over 1 eV, and the worst by 3.9 eV. Sorted afterwards, those with a face that is said to be made neutral by a partly filled plane, or with a warning of a field, did no better than predicting no change, and those with a gap of over 6 eV were about 1.2 eV off. The work and the dipole are unchecked. About a fifth of the library was added after this comparison: most of its magnets, ordered alloys and semimetals, every crystal of over 24 atoms, and those with Pr, Nd or a noble gas.", "properties": {"valence offset": {"bar": "missed, with a mean error in a change of 0.92 eV, against a bar of 0.35 and 1.76 for predicting no change", "least_change_taken_as_resolved": "0.95 eV"}, "conduction offset": {"bar": "missed, with a mean error in a change of 0.70 eV, against a bar of 0.35 and 1.42 for predicting no change", "least_change_taken_as_resolved": "0.95 eV"}}}, "warnings": ["Nothing tests how far the two crystals would react in time, or whether this interface could be grown. Other faces, endings or oxygen contents can give very different values."], "substrate": {"formula": "In2Si2O7", "space_group": "C2/m", "lattice_lengths_A": [6.643, 8.621, 4.704], "face": "(110)", "cells_in_the_ending": 1, "outer_planes_before_relaxing": "O₂, In at 0.4 Å, Si at 0.9 Å, O at 1.6 Å", "on_the_relaxed_bare_face": "each element's outermost atom lies at a depth of 0.0 Å for O, 0.7 Å for In and 0.9 Å for Si", "hse06_gap_eV": 4.78, "r2scan_rvv10_gap_without_spin_orbit_coupling_eV": 3.6, "spin_orbit_coupling_included": true, "bare_ionisation_energy_eV": 8.74, "bare_electron_affinity_eV": 3.97}, "film": {"formula": "SrTiN2", "space_group": "P4/nmm", "lattice_lengths_A": [3.877, 3.877, 7.692], "face": "(001)", "cells_in_the_ending": 1, "outer_planes_before_relaxing": "SrN, Ti at 1.9 Å, N₂ at 2.6 Å", "on_the_relaxed_bare_face": "each element's outermost atom lies at a depth of 0.0 Å for Sr, 0.1 Å for N and 1.9 Å for Ti", "note": "The lattice lengths are the unstrained crystal's, and the bare levels the strained film's.", "hse06_gap_eV": 1.92, "r2scan_rvv10_gap_without_spin_orbit_coupling_eV": 1.15, "spin_orbit_coupling_included": true, "bare_ionisation_energy_eV": 3.28, "bare_electron_affinity_eV": 1.36}, "fit": "5 cells of SrTiN₂(001) on 3 of In₂Si₂O₇(110), with [110] along [1-10], in 76.1 Å² and 252 atoms; the film is strained by +4.0% and −2.6% in the plane and −0.3% along its normal", "values": {"valence_offset_eV": 2.8, "conduction_offset_eV": -0.06, "work_of_separation_J_per_m2": 1.1, "shortest_distance_across_A": 2.28, "interface_dipole_eV": -2.67, "alignment": "between types I and II, as the two conduction edges are nearly level"}, "standard_errors": {}, "definitions": {"valence_offset_eV": "The film's valence edge less the substrate's.", "conduction_offset_eV": "The film's conduction edge less the substrate's.", "work_of_separation_J_per_m2": "The energy to part the interface into two relaxed slabs, with the film still strained.", "shortest_distance_across_A": "The shortest distance between an atom of the substrate and one of the film.", "interface_dipole_eV": "How far joining raises the film's levels against the substrate's, from where a common vacuum level puts them."}, "search": ["the learned potential PET-MAD, with D3's dispersion, relaxed 32 placings, and has a work of separation of 1.19 J/m² for this one", "In₂Si₂O₇ ends, before relaxing and in one cell of its face, in O₂, In at 0.4 Å, Si at 0.9 Å, O at 1.6 Å", "SrTiN₂ ends, before relaxing and in one cell of its face, in SrN, Ti at 1.9 Å, N₂ at 2.6 Å"], "other_endings": [], "bonding": "shortest distance across 2.28 Å (N–In, the film's atom first); contacts within 1.17 times their covalent radii and 0.7 Å of both atoms' shortest: N–In 3.9 per nm² at 2.28–2.42 Å, Sr–O 11.8 per nm² at 2.44–2.99 Å, Sr–Si 1.3 per nm² at 3.12 Å", "structure": {"cell_A": [[-0.734, 5.392, 0.0], [-14.112, 0.0, 0.0], [0.0, 0.0, 56.0]], "symbols": "O O In Si O O O Si In O O O O In Si O O O Si In O O O O In Si O O O Si In O O O O In Si O O O Si In O O O O In Si O O O Si In O O O O In Si O O O Si In O O O O In Si O O O Si In O O O O In Si O O O Si In O O O O In Si O O O Si In O O O O In Si O O O Si In O O O O In Si O O O Si In O O O O In Si O O O Si In O O Sr N Ti N N Ti N Sr Sr N Ti N N Ti N Sr Sr N Ti N N Ti N Sr Sr N Ti N N Ti N Sr Sr N Ti N N Ti N Sr Sr N Ti N N Ti N Sr Sr N Ti N N Ti N Sr Sr N Ti N N Ti N Sr Sr N Ti N N Ti N Sr Sr N Ti N N Ti N Sr Sr N Ti N N Ti N Sr Sr N Ti N N Ti N Sr Sr N Ti N N Ti N Sr Sr N Ti N N Ti N Sr Sr N Ti N N Ti N Sr", "substrate_atoms": 132, "positions_from_the_learned_potential_A": [[-6.76, 0.38, 7.12], [-9.83, 2.64, 6.89], [-8.44, 4.0, 7.58], [-6.02, 1.64, 7.83], [-7.12, 2.64, 8.59], [-5.06, 1.06, 9.01], [-9.1, 4.26, 9.54], [-9.24, 0.08, 10.2], [-7.64, 2.99, 10.65], [-6.54, 4.82, 10.98], [-8.34, 1.05, 11.16], [-6.22, 2.23, 12.21], [-8.81, 3.91, 12.21], [-6.91, 0.28, 12.64], [-5.3, 3.25, 13.09], [-6.22, 4.39, 13.82], [-9.26, 2.39, 14.23], [-7.59, 0.4, 14.64], [-8.51, 1.54, 15.37], [-6.91, 4.51, 15.82], [-5.0, 0.87, 16.25], [-7.59, 2.55, 16.26], [-5.49, 3.73, 17.38], [-7.34, 0.02, 17.39], [-6.17, 1.77, 17.82], [-9.27, 4.75, 18.27], [-9.46, 0.49, 19.0], [-8.52, 3.89, 19.41], [-6.86, 1.9, 19.82], [-7.78, 3.03, 20.55], [-5.44, 0.62, 21.0], [-8.97, 2.37, 21.43], [-6.86, 4.05, 21.44], [-9.47, 5.26, 22.56], [-6.58, 1.51, 22.68], [-5.43, 3.3, 22.99], [-7.84, 0.87, 23.48], [-8.73, 2.03, 24.24], [-7.99, 5.32, 24.65], [-5.93, 3.68, 25.07], [-6.98, 4.75, 25.75], [-9.46, 2.29, 26.25], [-7.92, 3.81, 26.72], [-5.34, 0.55, 26.41], [-2.06, 0.38, 7.12], [-5.12, 2.64, 6.89], [-3.73, 4.0, 7.58], [-1.32, 1.64, 7.83], [-2.42, 2.64, 8.59], [-0.35, 1.06, 9.01], [-4.39, 4.26, 9.54], [-4.53, 0.08, 10.2], [-2.94, 2.99, 10.65], [-1.83, 4.82, 10.98], [-3.64, 1.05, 11.16], [-1.52, 2.23, 12.21], [-4.11, 3.91, 12.21], [-2.2, 0.28, 12.64], [-0.6, 3.25, 13.09], [-1.52, 4.39, 13.82], [-4.55, 2.39, 14.23], [-2.89, 0.4, 14.64], [-3.81, 1.54, 15.37], [-2.2, 4.51, 15.82], [-0.3, 0.87, 16.25], [-2.89, 2.55, 16.26], [-0.78, 3.73, 17.38], [-2.64, 0.02, 17.39], [-1.47, 1.77, 17.82], [-4.57, 4.75, 18.27], [-4.75, 0.49, 19.0], [-3.82, 3.89, 19.41], [-2.15, 1.9, 19.82], [-3.08, 3.03, 20.55], [-0.73, 0.62, 21.0], [-4.27, 2.37, 21.43], [-2.15, 4.05, 21.44], [-4.8, 5.3, 22.62], [-1.91, 1.53, 22.57], [-0.69, 3.28, 22.91], [-3.13, 0.95, 23.45], [-3.98, 2.12, 24.23], [-2.37, 0.07, 24.59], [-1.47, 3.29, 24.88], [-2.18, 4.6, 25.56], [-4.58, 2.58, 26.28], [-3.1, 4.07, 26.76], [-0.23, 0.04, 26.22], [-11.47, 0.38, 7.12], [-0.42, 2.64, 6.89], [-13.14, 4.0, 7.58], [-10.72, 1.64, 7.83], [-11.82, 2.64, 8.59], [-9.76, 1.06, 9.01], [-13.8, 4.26, 9.54], [-13.94, 0.08, 10.2], [-12.35, 2.99, 10.65], [-11.24, 4.82, 10.98], [-13.05, 1.05, 11.16], [-10.93, 2.23, 12.21], [-13.51, 3.91, 12.21], [-11.61, 0.28, 12.64], [-10.0, 3.25, 13.09], [-10.93, 4.39, 13.82], [-13.96, 2.39, 14.23], [-12.3, 0.4, 14.64], [-13.22, 1.54, 15.37], [-11.61, 4.51, 15.82], [-9.71, 0.87, 16.25], [-12.3, 2.55, 16.26], [-10.19, 3.73, 17.38], [-12.05, 0.02, 17.39], [-10.88, 1.77, 17.82], [-13.97, 4.75, 18.27], [-14.16, 0.49, 19.0], [-13.23, 3.89, 19.41], [-11.56, 1.9, 19.82], [-12.48, 3.03, 20.55], [-10.14, 0.62, 21.0], [-13.68, 2.37, 21.43], [-11.56, 4.05, 21.44], [-14.17, 5.24, 22.44], [-11.25, 1.45, 22.7], [-10.13, 3.29, 22.99], [-12.54, 0.79, 23.42], [-13.43, 1.94, 24.14], [-12.78, 5.05, 24.49], [-10.64, 3.61, 25.06], [-11.89, 4.47, 25.69], [-14.3, 2.08, 26.08], [-12.7, 3.34, 26.56], [-10.52, 0.35, 26.51], [-9.62, 2.29, 49.11], [-12.38, 1.74, 48.96], [-12.38, 1.75, 47.15], [-10.82, 0.67, 46.35], [-11.19, 3.36, 46.64], [-9.63, 2.28, 45.84], [-9.63, 2.28, 44.01], [-12.38, 1.75, 43.91], [-9.63, 2.29, 41.42], [-12.38, 1.74, 41.32], [-12.38, 1.75, 39.49], [-10.82, 0.67, 38.71], [-11.19, 3.36, 38.95], [-9.63, 2.28, 38.17], [-9.63, 2.28, 36.34], [-12.38, 1.75, 36.24], [-9.63, 2.29, 33.75], [-12.38, 1.74, 33.64], [-12.41, 1.79, 31.83], [-10.8, 0.73, 31.16], [-11.15, 3.37, 31.28], [-9.64, 2.28, 30.51], [-9.62, 2.27, 28.59], [-12.2, 1.83, 28.5], [-12.74, 4.44, 49.11], [-1.38, 3.9, 48.96], [-1.38, 3.9, 47.15], [-13.94, 2.82, 46.35], [-13.57, 0.13, 46.64], [-12.75, 4.44, 45.84], [-12.75, 4.44, 44.01], [-1.38, 3.9, 43.91], [-12.75, 4.44, 41.42], [-1.38, 3.9, 41.32], [-1.38, 3.9, 39.49], [-13.94, 2.82, 38.71], [-13.57, 0.13, 38.95], [-12.75, 4.44, 38.17], [-12.75, 4.44, 36.34], [-1.38, 3.9, 36.24], [-12.75, 4.44, 33.75], [-1.38, 3.9, 33.64], [-1.41, 3.96, 31.77], [-13.97, 2.92, 31.14], [-13.65, 0.24, 31.29], [-12.73, 4.53, 30.63], [-12.69, 4.63, 28.92], [-1.12, 4.26, 28.48], [-4.13, 3.37, 49.11], [-6.88, 2.82, 48.96], [-6.88, 2.82, 47.15], [-5.32, 1.74, 46.35], [-5.69, 4.44, 46.64], [-4.13, 3.36, 45.84], [-4.13, 3.36, 44.01], [-6.88, 2.83, 43.91], [-4.13, 3.37, 41.42], [-6.88, 2.82, 41.32], [-6.88, 2.82, 39.49], [-5.32, 1.74, 38.71], [-5.69, 4.44, 38.95], [-4.13, 3.36, 38.17], [-4.13, 3.36, 36.34], [-6.88, 2.83, 36.24], [-4.13, 3.37, 33.75], [-6.88, 2.82, 33.64], [-6.86, 2.79, 31.84], [-5.29, 1.66, 31.22], [-5.61, 4.33, 31.26], [-4.15, 3.19, 30.39], [-4.5, 2.85, 28.59], [-7.02, 2.71, 28.69], [-1.01, 1.21, 49.11], [-3.76, 0.66, 48.96], [-3.76, 0.67, 47.15], [-2.94, 4.98, 46.35], [-2.57, 2.28, 46.64], [-1.02, 1.21, 45.84], [-1.02, 1.21, 44.01], [-3.77, 0.67, 43.91], [-1.02, 1.21, 41.42], [-3.77, 0.67, 41.32], [-3.77, 0.67, 39.49], [-2.94, 4.98, 38.71], [-2.57, 2.28, 38.95], [-1.02, 1.21, 38.17], [-1.02, 1.21, 36.34], [-3.77, 0.67, 36.24], [-1.02, 1.21, 33.75], [-3.77, 0.67, 33.64], [-3.73, 0.61, 31.78], [-2.94, 4.95, 30.65], [-2.57, 2.27, 31.3], [-1.0, 1.36, 30.36], [-0.77, 1.66, 28.54], [-3.93, 0.23, 28.41], [-6.51, 0.13, 49.11], [-10.0, 4.97, 48.96], [-10.0, 4.98, 47.15], [-8.44, 3.9, 46.35], [-8.07, 1.21, 46.64], [-6.51, 0.13, 45.84], [-6.51, 0.13, 44.01], [-10.0, 4.98, 43.91], [-6.51, 0.13, 41.42], [-10.0, 4.98, 41.32], [-10.0, 4.98, 39.49], [-8.44, 3.9, 38.71], [-8.07, 1.2, 38.95], [-6.51, 0.13, 38.17], [-6.51, 0.13, 36.34], [-10.0, 4.98, 36.24], [-6.51, 0.13, 33.75], [-10.0, 4.98, 33.64], [-9.99, 4.98, 31.83], [-8.45, 3.85, 31.09], [-8.1, 1.21, 31.31], [-6.51, 0.07, 30.64], [-6.57, 0.12, 28.92], [-9.89, 4.97, 28.46]], "relaxed_positions_A": [[-6.76, 0.38, 7.12], [-9.83, 2.64, 6.89], [-8.44, 4.0, 7.58], [-6.02, 1.64, 7.83], [-7.12, 2.64, 8.59], [-5.06, 1.06, 9.01], [-9.1, 4.26, 9.54], [-9.24, 0.08, 10.2], [-7.64, 2.99, 10.65], [-6.54, 4.82, 10.98], [-8.34, 1.05, 11.16], [-6.22, 2.23, 12.21], [-8.81, 3.91, 12.21], [-6.91, 0.28, 12.64], [-5.3, 3.25, 13.09], [-6.22, 4.39, 13.82], [-9.26, 2.39, 14.23], [-7.59, 0.4, 14.64], [-8.51, 1.54, 15.37], [-6.91, 4.51, 15.82], [-5.0, 0.87, 16.25], [-7.59, 2.55, 16.26], [-5.49, 3.73, 17.38], [-7.34, 0.02, 17.39], [-6.17, 1.77, 17.82], [-9.27, 4.75, 18.27], [-9.46, 0.49, 19.0], [-8.52, 3.89, 19.41], [-6.86, 1.9, 19.82], [-7.78, 3.03, 20.55], [-5.44, 0.62, 21.0], [-8.97, 2.37, 21.43], [-6.86, 4.05, 21.44], [-9.46, 5.26, 22.52], [-6.59, 1.52, 22.64], [-5.41, 3.29, 23.01], [-7.83, 0.86, 23.46], [-8.71, 2.0, 24.24], [-7.95, 5.27, 24.58], [-5.88, 3.69, 25.06], [-6.96, 4.75, 25.73], [-9.44, 2.27, 26.25], [-7.91, 3.81, 26.69], [-5.35, 0.57, 26.37], [-2.06, 0.38, 7.12], [-5.12, 2.64, 6.89], [-3.73, 4.0, 7.58], [-1.32, 1.64, 7.83], [-2.42, 2.64, 8.59], [-0.35, 1.06, 9.01], [-4.39, 4.26, 9.54], [-4.53, 0.08, 10.2], [-2.94, 2.99, 10.65], [-1.83, 4.82, 10.98], [-3.64, 1.05, 11.16], [-1.52, 2.23, 12.21], [-4.11, 3.91, 12.21], [-2.2, 0.28, 12.64], [-0.6, 3.25, 13.09], [-1.52, 4.39, 13.82], [-4.55, 2.39, 14.23], [-2.89, 0.4, 14.64], [-3.81, 1.54, 15.37], [-2.2, 4.51, 15.82], [-0.3, 0.87, 16.25], [-2.89, 2.55, 16.26], [-0.78, 3.73, 17.38], [-2.64, 0.02, 17.39], [-1.47, 1.77, 17.82], [-4.57, 4.75, 18.27], [-4.75, 0.49, 19.0], [-3.82, 3.89, 19.41], [-2.15, 1.9, 19.82], [-3.08, 3.03, 20.55], [-0.73, 0.62, 21.0], [-4.27, 2.37, 21.43], [-2.15, 4.05, 21.44], [-4.78, 5.29, 22.59], [-1.91, 1.55, 22.53], [-0.67, 3.27, 22.95], [-3.11, 0.94, 23.43], [-3.96, 2.09, 24.22], [-2.3, 0.03, 24.52], [-1.48, 3.25, 24.9], [-2.14, 4.6, 25.54], [-4.53, 2.6, 26.29], [-3.1, 4.13, 26.74], [-0.17, 0.01, 26.17], [-11.47, 0.38, 7.12], [-0.42, 2.64, 6.89], [-13.14, 4.0, 7.58], [-10.72, 1.64, 7.83], [-11.82, 2.64, 8.59], [-9.76, 1.06, 9.01], [-13.8, 4.26, 9.54], [-13.94, 0.08, 10.2], [-12.35, 2.99, 10.65], [-11.24, 4.82, 10.98], [-13.05, 1.05, 11.16], [-10.93, 2.23, 12.21], [-13.51, 3.91, 12.21], [-11.61, 0.28, 12.64], [-10.0, 3.25, 13.09], [-10.93, 4.39, 13.82], [-13.96, 2.39, 14.23], [-12.3, 0.4, 14.64], [-13.22, 1.54, 15.37], [-11.61, 4.51, 15.82], [-9.71, 0.87, 16.25], [-12.3, 2.55, 16.26], [-10.19, 3.73, 17.38], [-12.05, 0.02, 17.39], [-10.88, 1.77, 17.82], [-13.97, 4.75, 18.27], [-14.16, 0.49, 19.0], [-13.23, 3.89, 19.41], [-11.56, 1.9, 19.82], [-12.48, 3.03, 20.55], [-10.14, 0.62, 21.0], [-13.68, 2.37, 21.43], [-11.56, 4.05, 21.44], [-14.17, 5.23, 22.43], [-11.26, 1.46, 22.68], [-10.12, 3.28, 23.01], [-12.54, 0.78, 23.42], [-13.43, 1.92, 24.15], [-12.74, 5.0, 24.44], [-10.6, 3.61, 25.06], [-11.88, 4.46, 25.68], [-14.32, 2.05, 26.14], [-12.68, 3.31, 26.52], [-10.53, 0.35, 26.49], [-9.63, 2.29, 49.06], [-12.38, 1.75, 48.92], [-12.38, 1.75, 47.1], [-10.83, 0.67, 46.3], [-11.19, 3.37, 46.59], [-9.64, 2.29, 45.79], [-9.64, 2.29, 43.97], [-12.39, 1.76, 43.87], [-9.64, 2.29, 41.37], [-12.38, 1.75, 41.27], [-12.39, 1.75, 39.45], [-10.83, 0.67, 38.66], [-11.19, 3.37, 38.9], [-9.64, 2.29, 38.12], [-9.64, 2.29, 36.29], [-12.39, 1.76, 36.19], [-9.64, 2.29, 33.7], [-12.38, 1.75, 33.6], [-12.41, 1.8, 31.79], [-10.81, 0.74, 31.12], [-11.16, 3.37, 31.23], [-9.64, 2.29, 30.47], [-9.62, 2.28, 28.54], [-12.18, 1.83, 28.49], [-12.75, 4.45, 49.06], [-1.39, 3.9, 48.92], [-1.39, 3.91, 47.1], [-13.94, 2.83, 46.3], [-13.57, 0.14, 46.59], [-12.75, 4.45, 45.79], [-12.75, 4.45, 43.97], [-1.39, 3.91, 43.87], [-12.75, 4.45, 41.37], [-1.39, 3.91, 41.27], [-1.39, 3.91, 39.45], [-13.94, 2.83, 38.66], [-13.57, 0.13, 38.9], [-12.75, 4.45, 38.12], [-12.75, 4.45, 36.29], [-1.39, 3.91, 36.19], [-12.75, 4.45, 33.7], [-1.39, 3.91, 33.6], [-1.41, 3.96, 31.75], [-13.98, 2.92, 31.08], [-13.66, 0.25, 31.22], [-12.74, 4.54, 30.57], [-12.71, 4.64, 28.86], [-1.11, 4.27, 28.47], [-4.13, 3.37, 49.06], [-6.88, 2.82, 48.92], [-6.88, 2.83, 47.1], [-5.33, 1.75, 46.3], [-5.69, 4.45, 46.59], [-4.14, 3.37, 45.79], [-4.14, 3.37, 43.97], [-6.89, 2.83, 43.87], [-4.14, 3.37, 41.37], [-6.89, 2.83, 41.27], [-6.89, 2.83, 39.45], [-5.33, 1.75, 38.66], [-5.69, 4.45, 38.9], [-4.14, 3.37, 38.12], [-4.14, 3.37, 36.29], [-6.89, 2.83, 36.19], [-4.14, 3.37, 33.7], [-6.89, 2.83, 33.6], [-6.87, 2.79, 31.81], [-5.3, 1.67, 31.17], [-5.61, 4.34, 31.19], [-4.15, 3.21, 30.35], [-4.51, 2.88, 28.55], [-7.01, 2.73, 28.68], [-1.02, 1.22, 49.06], [-3.77, 0.67, 48.92], [-3.77, 0.67, 47.1], [-2.95, 4.99, 46.3], [-2.58, 2.29, 46.59], [-1.02, 1.21, 45.79], [-1.02, 1.21, 43.97], [-3.77, 0.68, 43.87], [-1.02, 1.22, 41.37], [-3.77, 0.67, 41.27], [-3.77, 0.68, 39.45], [-2.95, 4.99, 38.66], [-2.58, 2.29, 38.9], [-1.02, 1.21, 38.12], [-1.02, 1.21, 36.29], [-3.77, 0.68, 36.19], [-1.02, 1.22, 33.7], [-3.77, 0.67, 33.6], [-3.74, 0.62, 31.75], [-2.94, 4.97, 30.63], [-2.57, 2.27, 31.23], [-1.01, 1.37, 30.31], [-0.79, 1.66, 28.46], [-3.96, 0.25, 28.42], [-6.51, 0.14, 49.06], [-10.0, 4.98, 48.92], [-10.0, 4.99, 47.1], [-8.44, 3.91, 46.3], [-8.08, 1.21, 46.59], [-6.52, 0.14, 45.79], [-6.52, 0.13, 43.97], [-10.0, 4.99, 43.87], [-6.52, 0.14, 41.37], [-10.0, 4.99, 41.27], [-10.0, 4.99, 39.45], [-8.44, 3.91, 38.66], [-8.08, 1.21, 38.9], [-6.52, 0.14, 38.12], [-6.52, 0.13, 36.29], [-10.0, 4.99, 36.19], [-6.52, 0.14, 33.7], [-10.0, 4.99, 33.6], [-10.0, 4.99, 31.79], [-8.46, 3.86, 31.06], [-8.1, 1.22, 31.26], [-6.52, 0.08, 30.59], [-6.59, 0.14, 28.87], [-9.89, 4.97, 28.45]], "largest_force_eV_per_A": 0.042}, "run_times": ["structure search with the learned potential PET-MAD and D3 (252 atoms): 868 s on 16 vCPUs (AMD EPYC).", "r²SCAN+rVV10 potentials and edges of a bulk crystal in our DFT code, 2 runs (8 to 11 atoms): 7 to 14 s each on 16 vCPUs (AMD EPYC).", "HSE06 band edges of a bulk crystal in our DFT code, 2 runs (8 to 11 atoms): 4 to 8 s each on 16 vCPUs (AMD EPYC).", "r²SCAN+rVV10 relaxation of a slab in our DFT code, 3 runs (120 to 252 atoms): 102 to 1,595 s each on 16 vCPUs (AMD EPYC, Intel Xeon).", "r²SCAN+rVV10 single point of a slab in our DFT code, 3 runs (120 to 252 atoms): 99 to 347 s each on 16 vCPUs (AMD EPYC)."]}